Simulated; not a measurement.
{"property": "segregation of a dopant, solute or vacancy to a planar fault", "host": "InN", "host_structure": "wurtzite", "fault": "I1 stacking fault on (0 0 0 1)", "guest": "B on a site of In, neutral", "series": ["Guests on sites of In at the I1 stacking fault on (0 0 0 1) in wurtzite InN"], "definition": "A segregation energy is that of the cell with the guest at a site, less that with it at the reference, 12.5 Å from the fault's middle. A negative one means that the fault binds the guest. The record is for this charge alone, which needn't be the stable one.", "method": "r²SCAN, with plane waves and PAW, in a fixed periodic cell of 216 sites, in which the faults lie 26 Å apart and the guest 12.3 Å from its images. The learned potential PET-MAD, which knows no charge, relaxed 24 starts, with the guest or its neighbours pushed off each site. r²SCAN relaxed every atom, from each ideal site and from a form off it, and from six pushes of the guest or a neighbour, shaken and without symmetry. The plane waves faded out smoothly about a cutoff of 510 eV, with Gaussian smearing of 0.01 eV, and energies are taken to zero width. The k-mesh was 2×2×1, shifted off Γ. The DFT code's search for lower electronic states ran on each final structure, and included magnetic ones. HSE06 and PBEsol repeated the main sites as single points on r²SCAN's structures, at 480 and 480 eV. The structures were scaled by 0.998 for PBEsol, which brings the pure host to that functional's own volume. There is no spin–orbit coupling, and no vibration or temperature. Neighbours are listed out to 2.64 Å, or to 1.22 times the nearest one's distance if that is more.", "known_errors": "No segregation energy has been checked against a measurement. Wider or longer cells moved ten guests' energies by 0.003 eV (3%) on average, and at most by 0.019. A search with about three times the starts, and harder shakes, changed one of 32 cases drawn at random by over 0.01 eV: an interstitial H, by 0.08. None of those guests had a lone pair.", "doubts": ["Some of these results are doubtful; see the notes after them."], "segregation_energy_on_the_site_nearest_the_fault's_middle_eV": {"r2SCAN": 0.039, "HSE06": 0.109, "PBEsol": -0.156}, "agreement": "The methods disagree on the sign. They span 0.265, or 262% of their mean size.", "lowest_site_near_the_fault": {"height_ang": 4.65, "segregation_energy_eV": {"r2SCAN": -0.006, "HSE06": -0.004, "PBEsol": -0.008}}, "sites": [{"height_ang": -1.09, "segregation_energy_eV": {"r2SCAN": 0.039, "HSE06": 0.109, "PBEsol": -0.156}, "r2SCAN": {"without_the_guest": {"stacking": "cubic", "neighbours_ang": "3 N at 2.163, 1 N at 2.176", "bader_charge_e": 1.55}, "neighbours_ang": "1 N at 1.674, 3 N at 1.690", "move_off_the_site_ang": 0.02, "bader_charge_e": 2.15, "gap_on_a_mesh_that_misses_the_band_edges_eV": 1.1}}, {"height_ang": 1.78, "segregation_energy_eV": {"r2SCAN": 0.009, "HSE06": 0.018, "PBEsol": 0.006}, "r2SCAN": {"without_the_guest": {"stacking": "hexagonal", "neighbours_ang": "3 N at 2.164, 1 N at 2.170", "bader_charge_e": 1.54}, "neighbours_ang": "3 N at 1.547", "move_off_the_site_ang": 0.56, "bader_charge_e": 2.22, "gap_on_a_mesh_that_misses_the_band_edges_eV": 0.93}}, {"height_ang": -3.95, "segregation_energy_eV": {"r2SCAN": -0.005}, "r2SCAN": {"without_the_guest": {"stacking": "hexagonal", "neighbours_ang": "3 N at 2.162, 1 N at 2.169", "bader_charge_e": 1.55}, "neighbours_ang": "3 N at 1.546", "move_off_the_site_ang": 0.57, "bader_charge_e": 2.22, "gap_on_a_mesh_that_misses_the_band_edges_eV": 0.86}}, {"height_ang": 4.65, "segregation_energy_eV": {"r2SCAN": -0.006, "HSE06": -0.004, "PBEsol": -0.008}, "r2SCAN": {"without_the_guest": {"stacking": "hexagonal", "neighbours_ang": "3 N at 2.162, 1 N at 2.170", "bader_charge_e": 1.55}, "neighbours_ang": "3 N at 1.545", "move_off_the_site_ang": 0.57, "bader_charge_e": 2.22, "gap_on_a_mesh_that_misses_the_band_edges_eV": 0.92}}, {"height_ang": 10.37, "segregation_energy_eV": {"r2SCAN": -0.004}, "r2SCAN": {"without_the_guest": {"stacking": "hexagonal", "neighbours_ang": "3 N at 2.162, 1 N at 2.170", "bader_charge_e": 1.55}, "neighbours_ang": "3 N at 1.545", "move_off_the_site_ang": 0.57, "bader_charge_e": 2.22, "gap_on_a_mesh_that_misses_the_band_edges_eV": 0.9}}, {"height_ang": -12.54, "role": "the reference", "stands_at_eV": 0.0, "r2SCAN": {"without_the_guest": {"stacking": "hexagonal", "neighbours_ang": "3 N at 2.162, 1 N at 2.170", "bader_charge_e": 1.55}, "neighbours_ang": "3 N at 1.545", "move_off_the_site_ang": 0.57, "bader_charge_e": 2.22, "gap_on_a_mesh_that_misses_the_band_edges_eV": 0.84}}], "change_in_the_fault's_energy_for_each_percent_of_those_sites_mJ_per_m2": {"about": "It's an estimate for dilute guests spread at random, with no segregation. One part sums the energies on the 4 atomic planes of In nearest the fault, and is uncertain by about 0.3, from the reference alone. The other is from the clean fault's energies in the DFT code under biaxial strains of ±2%, as each per cent changes the lattice by −0.201%, taken as alike along all axes.", "r2SCAN": -0.7, "its_parts": {"from_the_sites": 0.5, "from_the_lattice": -1.2}}, "relaxation_volume_at_the_reference_from_the_cell's_pressure_r2SCAN_ang3": -18.8, "clean_fault_r2SCAN": {"energy_mJ_per_m2": 40.8, "expansion_along_the_normal_ang": 0.02, "volume_for_each_site_ang3": 15.6}, "perfect_crystal_r2SCAN": {"space_group": "P6_3mc (186)", "unstrained_cell_to_which_the_indices_refer": {"a_ang": 3.548, "b_ang": 3.548, "c_ang": 5.722, "alpha": 90.0, "beta": 90.0, "gamma": 120.0}, "bulk_modulus_at_fixed_shape_and_sites_GPa": 140, "unstrained_gap_eV": 0.08}, "structures_r2SCAN": {"about": "The atoms are those nearest the guest, in Å from it, with z along the fault's normal.", "cell_ang": [[10.643, -6.145, 0.0], [0.0, 12.289, 0.0], [-1.774, 1.024, 25.769]], "at_a_height_of_-1.09_ang": ["B 0.000 0.000 0.000", "N 0.001 0.000 1.674", "N -1.380 -0.797 -0.559", "N 1.382 -0.797 -0.559", "N 0.001 1.595 -0.559", "In 0.001 -1.970 2.728", "In 1.707 0.985 2.728", "In -1.705 0.985 2.728", "In -1.691 -0.976 -2.767", "In 1.692 -0.976 -2.768", "In 0.001 1.954 -2.767", "In -1.699 -2.961 -0.017", "In -3.414 0.009 -0.017", "In 1.715 2.953 -0.017", "In 3.415 0.009 -0.017", "In 1.701 -2.961 -0.017", "In -1.714 2.954 -0.017", "N 0.001 0.000 -3.631"], "at_the_reference": ["B 0.000 0.000 0.000", "N -0.301 -0.174 1.504", "N 1.000 -0.970 -0.672", "N -0.340 1.350 -0.672", "N -2.293 -1.324 -0.884", "In 1.339 2.764 -0.175", "In 3.064 -0.222 -0.175", "In 1.328 -1.241 2.581", "In -0.411 1.770 2.582", "In 1.202 -1.226 -2.925", "In -0.461 1.654 -2.924", "In 1.199 -3.206 -0.173", "In -2.177 2.641 -0.173", "In -2.127 -1.228 2.431", "N 3.114 1.798 -0.885", "N 1.362 2.831 1.981", "N 3.133 -0.237 1.981", "N -0.527 -0.304 -3.767", "In -2.281 -1.317 -2.992"]}, "notes_on_the_results": {"doubts": ["The lowest form found isn't the same at every site, so a lower one may have been missed at some.", "The guest or a neighbour lies off its site at the reference, and some sites have another form or direction, which feels its images differently. In five such cases, the DFT code's r²SCAN energies in a cell with twice the sites differed by 0.01 to 0.04 eV (2 to 28%) at the main site, and by up to 0.09 eV at others."]}, "run_times": ["r²SCAN relaxation of the perfect crystal, in the DFT code (4 atoms): 14 s on 8 vCPUs (AMD EPYC).", "r²SCAN relaxation of a fault, with single points of it and of the perfect crystal, in the DFT code (18 atoms): 140 s on 16 vCPUs (Intel Xeon).", "a search of a guest's sites and forms on the learned potential PET-MAD (216 atoms): 146 s on 16 vCPUs (AMD EPYC).", "r²SCAN runs of the wide cell without a guest, in the DFT code, 2 runs (216 atoms): 79 to 761 s each on 16 vCPUs (Intel Xeon).", "r²SCAN relaxation and single point of a guest at one site, in the DFT code, 48 runs (216 atoms): 365 to 1,846 s each on 16 vCPUs (AMD EPYC, Intel Xeon).", "HSE06 single points on r²SCAN's structures, in the DFT code (216 atoms): 118 s on one H100.", "PBEsol search for the perfect crystal's volume, in the DFT code (4 atoms): 5 s on 8 vCPUs (AMD EPYC).", "PBEsol single points on r²SCAN's structures, in the DFT code, 4 runs (216 atoms): 350 to 727 s each on 16 vCPUs (AMD EPYC 9755, Intel Xeon)."]}